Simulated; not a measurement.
{"material": "Pca2₁ HfO₂(100) on R-3m Ge₄As₂Te₇(0001)", "family": "junctions of semiconductors and insulators", "design": {"substrate": "Ge4As2Te7", "film": "HfO2 Pca2_1", "fit": 1}, "method": "One abrupt interface between two stoichiometric slabs in vacuum, at 0 K, with the film strained to the substrate. Indices are on the axes of each space group's standard setting. Each crystal was relaxed beforehand in r²SCAN+rVV10 in VASP. The learned potential PET-MAD ranked its faces and endings, and with D3 chose the arrangement, and but for magnetic metals and some other magnets set the film's thinning and inner displacements and each slab's far face, which DFT holds as they are. r²SCAN+rVV10 in our DFT code (PAW, 480 eV, dipole correction) relaxed up to 6 Å on each side of the interface, and the same atoms of each slab alone, for up to three pairs of endings. The values are those of the pair with the highest work of separation less the cost of its two cuts, which is the potential's less what the bare slabs gain in DFT. Band edges are those of the unstrained bulk crystals in HSE06, plus any spin–orbit shift, lined up by the atoms' potentials in each slab's middle, and followed to the interface along any field there. The spin–orbit shifts of Ge₄As₂Te₇ are HSE06's own, on that build. They're how far the whole zone's edges move, against the mean potential, when the coupling is turned on. The spin–orbit shifts of HfO₂ are from r²SCAN in VASP.", "check_against_measurements": {"summary": "The valence offsets were compared with published measurements on 103 pairs, whatever face was measured, and the conduction offsets on 40, many of them derived from measured gaps. They were 0.91 and 0.93 eV off (root mean square). Half of the valence offsets were within 0.38 eV, but 19 missed by over 1 eV, and the worst by 3.9 eV. Sorted afterwards, those with a face that is said to be made neutral by a partly filled plane, or with a warning of a field, did no better than predicting no change, and those with a gap of over 6 eV were about 1.2 eV off. The work and the dipole are unchecked. About a fifth of the library was added after this comparison: most of its magnets, ordered alloys and semimetals, every crystal of over 24 atoms, and those with Pr, Nd or a noble gas.", "properties": {"valence offset": {"bar": "missed, with a mean error in a change of 0.92 eV, against a bar of 0.35 and 1.76 for predicting no change", "least_change_taken_as_resolved": "0.95 eV"}, "conduction offset": {"bar": "missed, with a mean error in a change of 0.70 eV, against a bar of 0.35 and 1.42 for predicting no change", "least_change_taken_as_resolved": "0.95 eV"}}}, "known_limit": "Our DFT code often warns that a k-mesh, which is shifted off Γ, lacks the crystal's symmetry. For 107 bulk crystals with that warning, the HSE06 gaps were within 0.1 eV of VASP's. Its effect on the slabs is untested.", "warnings": ["Nothing tests how far the two crystals would react in time, or whether this interface could be grown. Other faces, endings or oxygen contents can give very different values."], "caution": "Some of these results are doubtful; see the notes after them.", "substrate": {"formula": "Ge4As2Te7", "space_group": "R-3m", "lattice_lengths_A": [4.142, 4.142, 70.963], "face": "(0001)", "cells_in_the_ending": 1, "outer_planes_before_relaxing": "Te, As at 1.5 Å", "on_the_relaxed_bare_face": "each element's outermost atom lies at a depth of 0.0 Å for Te, 1.5 Å for As and 5.0 Å for Ge", "hse06_gap_eV": 0.12, "r2scan_rvv10_gap_without_spin_orbit_coupling_eV": 0.11, "spin_orbit_coupling_included": true, "bare_ionisation_energy_eV": 4.47, "bare_electron_affinity_eV": 4.35}, "film": {"formula": "HfO2", "space_group": "Pca2_1", "lattice_lengths_A": [5.223, 5.015, 5.037], "face": "(100)", "cells_in_the_ending": 1, "outer_planes_before_relaxing": "O, O at 0.5 Å, Hf at 1.1 Å, Hf at 1.4 Å (the cut goes through a plane of O₂, and leaves it partly filled, with O)", "on_the_relaxed_bare_face": "each element's outermost atom lies at a depth of 0.0 Å for O and 0.9 Å for Hf", "note": "The lattice lengths are the unstrained crystal's, and the bare levels the strained film's.", "hse06_gap_eV": 6.04, "r2scan_rvv10_gap_without_spin_orbit_coupling_eV": 4.95, "spin_orbit_coupling_included": true, "bare_ionisation_energy_eV": 8.28, "bare_electron_affinity_eV": 2.24}, "fit": "3 cells of HfO₂(100) on 5 of Ge₄As₂Te₇(0001), with [011] along [10-10], in 74.3 Å² and 191 atoms; the film is strained by +1.0% and −2.9% in the plane and +0.9% along its normal", "values": {"valence_offset_eV": -3.39, "conduction_offset_eV": 2.53, "work_of_separation_J_per_m2": 0.23, "shortest_distance_across_A": 3.03, "interface_dipole_eV": 0.41, "alignment": "straddling (type I), with the lower conduction edge in Ge₄As₂Te₇ and the higher valence edge in Ge₄As₂Te₇"}, "standard_errors": {}, "definitions": {"valence_offset_eV": "The film's valence edge less the substrate's.", "conduction_offset_eV": "The film's conduction edge less the substrate's.", "work_of_separation_J_per_m2": "The energy to part the interface into two relaxed slabs, with the film still strained.", "shortest_distance_across_A": "The shortest distance between an atom of the substrate and one of the film.", "interface_dipole_eV": "How far joining raises the film's levels against the substrate's, from where a common vacuum level puts them."}, "search": ["the learned potential PET-MAD, with D3's dispersion, relaxed 32 placings, and has a work of separation of 0.26 J/m² for this one", "Ge₄As₂Te₇ ends, before relaxing and in one cell of its face, in Te, As at 1.5 Å", "HfO₂ ends, before relaxing and in one cell of its face, in O, O at 0.5 Å, Hf at 1.1 Å, Hf at 1.4 Å (the cut goes through a plane of O₂, and leaves it partly filled, with O)"], "other_endings": [], "bonding": "shortest distance across 3.03 Å (O–Te, the film's atom first); contacts within 1.17 times their covalent radii and 0.7 Å of both atoms' shortest: Hf–Te 5.4 per nm² at 3.18–3.62 Å", "structure": {"cell_A": [[0.0, 7.175, 0.0], [-10.356, -3.587, 0.0], [0.0, 0.0, 56.0]], "symbols": "Te As Te Ge Te Ge Te Ge Te Ge Te As Te Te As Te Ge Te Ge Te Ge Te Ge Te As Te Te As Te Ge Te Ge Te Ge Te Ge Te As Te Te As Te Ge Te Ge Te Ge Te Ge Te As Te Te As Te Ge Te Ge Te Ge Te Ge Te As Te O O Hf Hf O O O O Hf Hf O O O O Hf Hf O O O O Hf Hf O O O O Hf Hf O O O O Hf Hf O O O O Hf Hf O O O O Hf Hf O O O O Hf Hf O O O O Hf Hf O O O O Hf Hf O O O O Hf Hf O O O O Hf Hf O O O O Hf Hf O O O O Hf Hf O O O O Hf Hf O O O O Hf Hf O O O O Hf Hf O O O O Hf Hf O O O O Hf Hf O O O O Hf Hf O O", "substrate_atoms": 65, "positions_from_the_learned_potential_A": [[-4.14, 0.0, 7.49], [-8.28, 2.39, 9.03], [-6.21, 1.2, 10.87], [-8.28, 0.0, 12.53], [-8.28, 2.39, 14.33], [-6.21, 1.2, 16.04], [-8.28, -0.0, 17.8], [-8.28, 2.39, 19.56], [-6.21, 1.2, 21.27], [-6.21, 3.59, 23.07], [-8.32, 2.38, 24.71], [-6.2, 1.21, 26.61], [-10.35, 3.59, 28.07], [-10.35, -3.59, 7.49], [-4.14, 2.39, 9.03], [-2.07, 1.2, 10.87], [-4.14, 0.0, 12.53], [-4.14, 2.39, 14.33], [-2.07, 1.2, 16.04], [-4.14, -0.0, 17.8], [-4.14, 2.39, 19.56], [-2.07, 1.2, 21.27], [-2.07, 3.59, 23.07], [-4.11, 2.37, 24.72], [-2.12, 1.34, 26.59], [-6.15, 3.55, 28.05], [-2.07, 3.59, 7.49], [-6.21, -1.2, 9.03], [-4.14, 4.78, 10.87], [-6.21, 3.59, 12.53], [-6.21, -1.2, 14.33], [-4.14, 4.78, 16.04], [-6.21, 3.59, 17.8], [-6.21, -1.2, 19.56], [-4.14, 4.78, 21.27], [-4.14, -0.0, 23.07], [-6.22, -1.23, 24.71], [-4.2, 4.86, 26.59], [-8.23, -0.01, 28.12], [-6.21, 3.59, 7.49], [-10.35, -1.2, 9.03], [-8.28, -2.39, 10.87], [-10.36, -3.59, 12.53], [-10.36, -1.2, 14.33], [-8.28, -2.39, 16.04], [0.0, 0.0, 17.8], [-10.36, -1.2, 19.56], [-8.28, -2.39, 21.27], [-8.28, -0.0, 23.07], [-0.02, 2.35, 24.74], [-8.23, -2.31, 26.61], [-2.1, 3.6, 28.1], [-8.28, 0.0, 7.49], [-2.07, 5.98, 9.03], [-10.35, 1.2, 10.87], [-2.07, 3.59, 12.53], [-2.07, 5.98, 14.33], [0.0, 4.78, 16.04], [-2.07, 3.59, 17.8], [-2.07, 5.98, 19.56], [-0.0, 4.78, 21.27], [-0.0, 7.17, 23.07], [-2.04, 5.96, 24.73], [-0.02, 4.91, 26.59], [-4.26, -0.02, 28.12], [-4.87, 3.56, 48.51], [-4.94, -0.19, 48.35], [-3.12, -0.1, 47.52], [-6.66, -0.08, 47.37], [-3.52, 1.65, 46.69], [-3.2, 5.37, 46.42], [-1.5, 0.02, 45.89], [-5.28, -0.19, 45.57], [-4.9, 1.77, 44.97], [-4.82, 5.24, 44.65], [-3.26, 1.11, 44.05], [-6.44, 1.59, 43.62], [-4.71, 3.37, 43.33], [-5.0, -0.74, 42.85], [-3.07, -0.13, 42.31], [-6.64, 0.01, 41.96], [-3.75, 1.58, 41.45], [-3.26, 5.46, 40.92], [-1.54, 0.08, 40.73], [-5.48, -0.21, 40.2], [-4.91, 1.81, 39.69], [-4.8, 5.25, 39.34], [-3.28, 1.05, 38.8], [-6.43, 1.58, 38.27], [-4.7, 3.38, 38.11], [-5.0, -0.74, 37.58], [-3.07, -0.13, 37.04], [-6.64, 0.01, 36.69], [-3.75, 1.58, 36.18], [-3.27, 5.45, 35.68], [-1.52, 0.06, 35.34], [-5.45, -0.2, 34.92], [-4.92, 1.76, 34.42], [-4.8, 5.28, 34.02], [-3.26, 1.21, 33.44], [-6.47, 1.83, 33.14], [-4.69, 3.57, 32.48], [-5.02, -0.46, 32.28], [-3.15, -0.01, 31.66], [-6.62, -0.12, 31.25], [-3.3, 1.73, 30.66], [-3.03, 5.51, 30.46], [-1.42, -0.03, 48.51], [-1.49, 3.4, 48.35], [-10.03, -0.1, 47.52], [-3.21, 3.51, 47.37], [-0.07, 5.23, 46.69], [-10.1, -1.8, 46.42], [-8.4, 0.02, 45.89], [-1.83, 3.39, 45.57], [-1.45, 5.36, 44.97], [-1.37, 1.65, 44.65], [-10.17, 1.11, 44.05], [-2.99, 5.17, 43.62], [-1.26, -0.21, 43.33], [-1.55, 2.84, 42.85], [-9.98, -0.13, 42.31], [-3.19, 3.6, 41.96], [-0.3, 5.17, 41.45], [-10.17, -1.72, 40.92], [-8.44, 0.08, 40.73], [-2.02, 3.38, 40.2], [-1.46, 5.4, 39.69], [-1.34, 1.67, 39.34], [-10.18, 1.05, 38.8], [-2.97, 5.17, 38.27], [-1.25, -0.21, 38.11], [-1.55, 2.84, 37.58], [-9.98, -0.13, 37.04], [-3.19, 3.6, 36.69], [-0.3, 5.17, 36.18], [-10.17, -1.73, 35.7], [-8.43, 0.07, 35.35], [-1.98, 3.4, 34.93], [-1.46, 5.35, 34.4], [-1.34, 1.7, 34.06], [-10.16, 1.23, 33.42], [-3.0, 5.36, 33.07], [-1.25, -0.02, 32.47], [-1.54, 3.11, 32.31], [-10.02, -0.16, 31.67], [-3.11, 3.67, 31.3], [-10.2, 1.54, 30.63], [-9.95, -1.8, 30.49], [-8.33, -0.03, 48.51], [-8.39, 3.4, 48.35], [-6.58, 3.49, 47.52], [-10.11, 3.51, 47.37], [-6.97, -1.94, 46.69], [-6.65, 1.79, 46.42], [-4.95, 3.61, 45.89], [-8.74, 3.39, 45.57], [-8.35, -1.81, 44.97], [-8.27, 1.65, 44.65], [-6.71, 4.7, 44.05], [-9.89, -2.0, 43.62], [-8.16, -0.21, 43.33], [-8.46, 2.84, 42.85], [-6.52, 3.46, 42.31], [-10.09, 3.6, 41.96], [-7.2, -2.0, 41.45], [-6.72, 1.87, 40.92], [-4.99, 3.66, 40.73], [-8.93, 3.38, 40.2], [-8.36, -1.78, 39.69], [-8.25, 1.67, 39.34], [-6.73, 4.64, 38.8], [-9.88, -2.0, 38.27], [-8.15, -0.21, 38.11], [-8.46, 2.84, 37.58], [-6.52, 3.46, 37.04], [-10.09, 3.6, 36.69], [-7.2, -2.0, 36.18], [-6.71, 1.86, 35.7], [-4.97, 3.66, 35.34], [-8.88, 3.4, 34.92], [-8.35, -1.81, 34.41], [-8.26, 1.7, 34.05], [-6.71, 4.8, 33.4], [-9.91, -1.79, 33.14], [-8.12, -0.06, 32.53], [-8.48, 3.1, 32.25], [-6.58, 3.41, 31.65], [-10.07, 3.49, 31.22], [-6.7, -2.03, 30.61], [-6.54, 1.73, 30.49]], "relaxed_positions_A": [[-4.14, 0.0, 7.49], [-8.28, 2.39, 9.03], [-6.21, 1.2, 10.87], [-8.28, 0.0, 12.53], [-8.28, 2.39, 14.33], [-6.21, 1.2, 16.04], [-8.28, 0.0, 17.8], [-8.28, 2.39, 19.56], [-6.21, 1.2, 21.27], [-6.21, 3.59, 23.07], [-8.32, 2.38, 24.72], [-6.19, 1.24, 26.66], [-10.36, 3.6, 28.09], [-10.35, -3.59, 7.49], [-4.14, 2.39, 9.03], [-2.07, 1.2, 10.87], [-4.14, 0.0, 12.53], [-4.14, 2.39, 14.33], [-2.07, 1.2, 16.04], [-4.14, 0.0, 17.8], [-4.14, 2.39, 19.56], [-2.07, 1.2, 21.27], [-2.07, 3.59, 23.07], [-4.13, 2.36, 24.74], [-2.1, 1.4, 26.58], [-6.14, 3.57, 28.09], [-2.07, 3.59, 7.49], [-6.21, -1.2, 9.03], [-4.14, 4.78, 10.87], [-6.21, 3.59, 12.53], [-6.21, -1.2, 14.33], [-4.14, 4.78, 16.04], [-6.21, 3.59, 17.8], [-6.21, -1.2, 19.56], [-4.14, 4.78, 21.27], [-4.14, 0.0, 23.07], [-6.22, -1.23, 24.74], [-4.21, 4.9, 26.62], [-8.23, 0.01, 28.17], [-6.21, 3.59, 7.49], [-10.35, -1.2, 9.03], [-8.28, -2.39, 10.87], [-10.36, -3.59, 12.53], [-10.36, -1.2, 14.33], [-8.28, -2.39, 16.04], [0.0, 0.0, 17.8], [-10.36, -1.2, 19.56], [-8.28, -2.39, 21.27], [-8.28, 0.0, 23.07], [-0.01, 2.37, 24.78], [-8.23, -2.25, 26.65], [-2.08, 3.62, 28.12], [-8.28, 0.0, 7.49], [-2.07, 5.98, 9.03], [-10.35, 1.2, 10.87], [-2.07, 3.59, 12.53], [-2.07, 5.98, 14.33], [0.0, 4.78, 16.04], [-2.07, 3.59, 17.8], [-2.07, 5.98, 19.56], [0.0, 4.78, 21.27], [0.0, 7.17, 23.07], [-2.04, 5.97, 24.74], [-0.03, 4.97, 26.57], [-4.26, -0.01, 28.15], [-4.87, 3.59, 48.52], [-4.93, -0.16, 48.37], [-3.12, -0.06, 47.54], [-6.65, -0.04, 47.39], [-3.51, 1.68, 46.71], [-3.19, 5.41, 46.44], [-1.49, 0.05, 45.91], [-5.28, -0.16, 45.58], [-4.89, 1.81, 44.98], [-4.81, 5.27, 44.66], [-3.25, 1.14, 44.06], [-6.43, 1.62, 43.64], [-4.7, 3.41, 43.35], [-5.0, -0.71, 42.86], [-3.06, -0.09, 42.32], [-6.63, 0.05, 41.98], [-3.74, 1.62, 41.47], [-3.26, 5.49, 40.93], [-1.53, 0.11, 40.75], [-5.47, -0.18, 40.21], [-4.9, 1.84, 39.7], [-4.79, 5.29, 39.36], [-3.27, 1.08, 38.82], [-6.42, 1.62, 38.28], [-4.69, 3.41, 38.13], [-5.0, -0.71, 37.59], [-3.06, -0.09, 37.05], [-6.63, 0.05, 36.71], [-3.74, 1.62, 36.2], [-3.27, 5.49, 35.71], [-1.51, 0.09, 35.38], [-5.45, -0.16, 34.94], [-4.91, 1.8, 34.42], [-4.81, 5.31, 34.06], [-3.26, 1.18, 33.49], [-6.48, 1.78, 33.16], [-4.69, 3.52, 32.56], [-5.01, -0.46, 32.32], [-3.15, -0.04, 31.68], [-6.62, -0.1, 31.29], [-3.3, 1.71, 30.73], [-3.04, 5.49, 30.52], [-1.41, 0.01, 48.52], [-1.48, 3.43, 48.37], [-10.02, -0.06, 47.54], [-3.2, 3.54, 47.39], [-0.06, 5.27, 46.71], [-10.09, -1.77, 46.44], [-8.39, 0.05, 45.91], [-1.82, 3.43, 45.58], [-1.44, 5.39, 44.98], [-1.36, 1.69, 44.66], [-10.16, 1.14, 44.06], [-2.98, 5.21, 43.64], [-1.25, -0.18, 43.35], [-1.54, 2.88, 42.86], [-9.97, -0.09, 42.32], [-3.18, 3.63, 41.98], [-0.29, 5.2, 41.47], [-10.16, -1.68, 40.93], [-8.43, 0.11, 40.75], [-2.02, 3.41, 40.21], [-1.45, 5.43, 39.7], [-1.34, 1.7, 39.36], [-10.17, 1.08, 38.82], [-2.97, 5.2, 38.28], [-1.24, -0.18, 38.13], [-1.54, 2.88, 37.59], [-9.97, -0.09, 37.05], [-3.18, 3.63, 36.71], [-0.29, 5.2, 36.2], [-10.17, -1.69, 35.73], [-8.42, 0.1, 35.39], [-1.99, 3.43, 34.95], [-1.46, 5.39, 34.41], [-1.35, 1.73, 34.09], [-10.16, 1.2, 33.47], [-3.02, 5.33, 33.11], [-1.25, -0.06, 32.53], [-1.55, 3.11, 32.34], [-10.02, -0.18, 31.69], [-3.12, 3.66, 31.35], [-10.19, 1.53, 30.69], [-9.96, -1.82, 30.54], [-8.32, 0.01, 48.52], [-8.38, 3.43, 48.37], [-6.57, 3.52, 47.54], [-10.1, 3.54, 47.39], [-6.96, -1.91, 46.71], [-6.64, 1.82, 46.44], [-4.94, 3.64, 45.91], [-8.73, 3.43, 45.58], [-8.34, -1.78, 44.98], [-8.27, 1.69, 44.66], [-6.71, 4.73, 44.06], [-9.89, -1.97, 43.64], [-8.16, -0.18, 43.35], [-8.45, 2.88, 42.86], [-6.52, 3.49, 42.32], [-10.08, 3.63, 41.98], [-7.2, -1.97, 41.47], [-6.71, 1.9, 40.93], [-4.98, 3.7, 40.75], [-8.92, 3.41, 40.21], [-8.35, -1.75, 39.7], [-8.24, 1.7, 39.36], [-6.72, 4.67, 38.82], [-9.87, -1.97, 38.28], [-8.14, -0.18, 38.13], [-8.45, 2.88, 37.59], [-6.52, 3.49, 37.05], [-10.08, 3.63, 36.71], [-7.2, -1.97, 36.2], [-6.71, 1.89, 35.72], [-4.97, 3.69, 35.38], [-8.89, 3.43, 34.95], [-8.35, -1.78, 34.41], [-8.27, 1.73, 34.08], [-6.71, 4.77, 33.47], [-9.92, -1.82, 33.17], [-8.13, -0.1, 32.58], [-8.48, 3.1, 32.3], [-6.58, 3.41, 31.68], [-10.08, 3.47, 31.26], [-6.71, -2.02, 30.69], [-6.55, 1.75, 30.53]], "largest_force_eV_per_A": 0.068}, "notes_on_the_results": {"warnings": ["Spin–orbit coupling may close or invert Ge₄As₂Te₇'s gap, so its edges may be out by a few tenths of an eV.", "HfO₂'s bare levels, and so the dipole, are those of its partly filled plane, and may be far from a real surface's. So may the line-up, where the crystals hardly bond.", "Alone, the slab of HfO₂ has rearranged, moving an atom of O by 1.3 Å. Its bare levels are that slab's, and the work is measured against it.", "The comparison with measurements had no search of the whole zone, and took every spin–orbit shift from r²SCAN, so it doesn't test how the edges of Ge₄As₂Te₇ are found here."]}, "run_times": ["structure search with the learned potential PET-MAD and D3 (191 atoms): 461 s on 16 vCPUs (AMD EPYC).", "r²SCAN+rVV10 potentials and edges of a bulk crystal in our DFT code, 2 runs (12 to 13 atoms): 8 to 10 s each on 16 vCPUs (AMD EPYC, Intel Xeon).", "HSE06 band edges of a bulk crystal in our DFT code, 2 runs (12 to 13 atoms): 11 to 43 s each on 16 vCPUs (AMD EPYC).", "r²SCAN+rVV10 relaxation of a slab in our DFT code, 3 runs (65 to 191 atoms): 58 to 2,099 s each on 16 vCPUs (AMD EPYC).", "r²SCAN+rVV10 single point of a slab in our DFT code, 3 runs (65 to 191 atoms): 44 to 368 s each on 16 vCPUs (AMD EPYC).", "HSE06 band edges of Ge₄As₂Te₇, at listed points and over the zone, in our DFT code (13 atoms): 103 s on 16 vCPUs (AMD EPYC).", "HSE06 band edges of Ge₄As₂Te₇ over the zone, without and with spin–orbit coupling, each started from r²SCAN, in our DFT code (13 atoms): 436 s on 16 vCPUs (Intel Xeon).", "HSE06 band edges of HfO₂, at listed points and over the zone, in our DFT code (12 atoms): 15 s on 16 vCPUs (AMD EPYC)."]}